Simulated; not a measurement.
{"formula": "Ti4Ir7Sn6", "space_group": "Im-3m", "property": "plasma frequency and Fermi velocity", "method": {"name": "r²SCAN", "program": "The DFT code and BoltzTraP2 26.3.1", "known_error": "In our tests on 28 metals, its plasma frequencies missed the measured ones by 13% in the median and were mostly too high, most of all in the magnets Fe and FeSn, at 1.7 and 2.6 times the measured."}, "notes": ["BoltzTraP2 interpolated the bands from 85 irreducible k-points. The sums over the Fermi surface are at 300 K, without spin–orbit coupling, averaged over magnetic domains. The plasma frequency is Drude's, unscreened. All electrons are taken to have one mean free path λ, which isn't calculated. Correlations that make electrons heavier are left out.", "These are the figures of the magnetic order that is given, and can change much with that order."], "caution": "The crystal's structure or ground state is in some doubt; see the notes after the results.", "structure": {"cell": {"a": 8.426}, "sites": [["Ti", "8c", 0.25, 0.25, 0.25], ["Ir", "2a", 0, 0, 0], ["Ir", "12d", 0.25, 0, 0.5], ["Sn", "12e", 0.3082, 0, 0]], "relaxed_in": "r²SCAN", "starting_structure": "a guess, made by putting other elements into a known structure and scaling its cell"}, "values": {"plasma_frequency_eV": 1.15, "rms_fermi_velocity_1e5_m_per_s": 1.6, "resistivity_times_mean_free_path_1e-16_ohm_m2": 64.8, "spin_polarisation_of_current_percent": 90}, "ground_state": {"method": "r²SCAN", "program": "dft", "energy_above_hull_meV_per_atom": 288, "magnetic_order": "ferromagnetic"}, "notes_on_the_results": {"notes": ["The mean plasma frequency is 1.12 eV for the majority spin and 0.25 eV for the minority spin, which add in squares. In these sums the two spins have 0.32 and 0.02 states per eV and atom, with root-mean-square velocities of 1.62 and 1.41 × 10⁵ m/s. With one relaxation time, the current's spin polarisation is 90%, in favour of the majority spin.", "The remaining notes are on the crystal's structure and ground state.", "DFT often gives a metal weak moments that the real one lacks, so this one's may not be real.", "In its magnetic order, a distortion strains the crystal by up to 0.7% and shifts atoms by up to 0.02 Å, which is averaged out in the structure that is given."]}, "run_times": {"this_property": ["r²SCAN single point with band energies, 3 runs (17 atoms, 8×8×8 k-mesh, spin-polarised): from 62 s (bands at 43 k-points) to 2.3 min (bands at 320 k-points) on 16 vCPUs (Intel Xeon), summing to 4.8 min.", "BoltzTraP2, band interpolation and Boltzmann transport, 2 runs (17 atoms, 16 bands): 6 s (85 irreducible k-points) and 7 s (43 irreducible k-points) on 4 vCPUs (AMD EPYC).", "Together these used 78 vCPU-minutes."]}}